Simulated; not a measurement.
{"film": "amorphous In–Zn oxide (In:Zn = 2:1)", "defect": "one H in an oxygen vacancy", "series": "Single H atoms in oxygen vacancies in amorphous In–Zn oxide (In:Zn = 2:1), from site to site", "method": "Plane-wave PAW DFT in our DFT code, at the one k-point (¼, ¼, ¼) and at the film's own fixed lattice. r²SCAN found the structures, with the middle of a smooth cutoff at 330 eV in the searches and then at 540 eV. HSE06, DD-PBE0 and HISS are single points at those structures, at 510 eV. DD-PBE0 has 1/ε∞ = 0.246 of exact exchange, by the film's calculated ε∞, and HISS is a double range-separated hybrid. An even number of electrons was relaxed without spin, and then tested for a lower magnetic state in r²SCAN, but in the hybrids only at saddles with a narrow gap. \"HSE06, relaxed\" is no single point, but has each structure converged again in HSE06. At each charge DFT relaxed starting structures about the site, and for a full shell that stayed there a learned potential proposed more. The lowest form at the site was taken, which needn't be the lowest in the cell. Where hops were searched, it then settled, step by step, into any lower minimum that it reaches with its electrons kept, either over less than 0.2 eV or, if that minimum is no hop away, by a way no higher than its lowest hop. Values are for the settled form unless they say otherwise. Only forms with the H on metal were searched, and a hydroxyl beside trapped electrons may lie lower. Further electrons count as the defect's if a metal within 4.2 Å of the H has a good share of them, so their trap may be a new bond beside it. Some starts at −1 moved metals or an O by 1 to 3 Å to make room for one, and how fast such a form arises is unknown. The learned potential followed up only the first round of those starts, and only where that gave a new or lower form. A hop moves an O or H by over 1.5 Å to another site, or changes what an H is bonded to. It keeps any trapped electrons at every minimum and saddle on its way, and in r²SCAN has a barrier back of at least 0.15 eV. Its barrier is r²SCAN's highest saddle over the start, with no zero-point energy or correction for images. Where it has several, those within 0.1 eV of that one were tested too, and some lower ones, as where its prefactor is large. Its rate adds the waiting time over any of them that lengthens the wait by a quarter or more in some method. An untested one may still be the slowest. A rate is along that one way, and counts no time in any minimum but the start. A hop's end may fall further. A single hop may be undone, so these aren't the activation energies of diffusion. Climbing-image nudged elastic bands (NEBs) ran towards the likeliest neighbouring minima. A saddle was sought at each hump, and any that converged was relaxed down both sides, until saddles, or NEBs with no hump, joined the two ends, or a few rounds had run. The lowest hops found are given, with each sort of end in turn. Rates are from harmonic transition-state theory with quantum modes and no thermal expansion, times Skodje and Truhlar's tunnelling factor for a parabolic barrier. A prefactor is one saddle's rate divided by exp(−barrier/kT), so it includes the zero-point energy, which the barrier leaves out. Every method's rate has r²SCAN's prefactor, in which any other mode within 15 cm⁻¹ of zero counts as 15. The modes are the whole cell's, at the lower cutoff. Structures and charges are r²SCAN's. In, Ga and Zn count as bonded to O within 2.65, 2.35 and 2.5 Å, and to H within 2.45, 2.2 and 2.25. A bond to O is broken or made if it passes that by 0.15 Å on both sides. Coordinates are in Å from the O, the vacant site, the H or the middle of two H.", "film's_making": "The film is modelled by 8 cubic, periodic and stoichiometric cells of 168 atoms, with no surface and no hydrogen of their own. A learned potential cooled each from a melt, at 30 K/ps from 1,900 to 700 K, at no pressure. Most compositions were cooled more slowly, but those like this one then tend to crystallise. r²SCAN relaxed the cells to zero pressure, though a cube keeps a shear stress of about 1 GPa, and aged them: it put a vacancy (neutral, and +2) or a proton at each O, or a hydride beside each metal atom, relaxed, undid that and relaxed again, and kept any form that was over 0.04 eV lower with no O–O or metal–metal bond. A wider search can still find lower ones. A sputtered or ALD film isn't made so, and its structure may differ.", "known_errors": "At 34 sites r²SCAN's search was repeated with twice the effort and another seed. Of their 50 lowest barriers, 37 stayed within 0.05 eV. The rest moved by a median of 24%, and three several-fold, mostly as the defect began in another form. At the full cutoff and with opposite finite differences, 12 hops' r²SCAN prefactors moved by 0.08 of a decade (root mean square; 20%), but the harmonic approximation itself wasn't tested. Converged again in cells eight times as large, in r²SCAN at the lower cutoff, 61 barriers moved by 0.10 eV (root mean square; 12% of their mean), and most where the defect rearranges the film widely. Nine more had saddles whose filled level lay over r²SCAN's conduction edge or within 0.3 eV of it, and at least four of those ionised. Even with their electrons kept at the defect, the nine fell by 25% on average (17% in HSE06 at those structures), and two by over 75%. At the same structures, 31 r²SCAN barriers differed in VASP by 0.05 eV (root mean square; 6%). Against the RPA at the same structures, 36 barriers of defects with H were on average 12% lower in r²SCAN, and 7 to 8% in HSE06 and DD-PBE0, while HISS's scattered by 12%. For 24 of bare vacancies, the root mean square difference was 5% in HSE06 and DD-PBE0, 10% in r²SCAN and 14% in HISS.", "lab_check": "We found no measured barrier or rate that is known to be this defect's, so these values are unchecked. Models of films' anneals and transistors' drift that were built on like calculations have missed their tests against measurements.", "cell": {"atoms": "In48 Zn24 O96", "side_Å": 13.03, "film's_density_g/cm³": 6.48}, "site": "cell 3, site 147 (In3Zn), an O that was chosen at random, apart from its cell's others", "charges": [{"charge": "+1", "start": {"vacant_O_site_in_the_perfect_film": {"its_metals_(and_how_many_O_each_has)": "In at 2.09 Å (5 O), In at 2.22 Å (6 O), In at 2.25 Å (6 O), Zn at 2.47 Å (4 O)", "Bader_charge_e": -1.28, "electron's_potential_energy_over_the_mean_at_O_eV": -0.12}, "hydrogen_is": "H on metal", "hydrogen": [{"nearest_O_Å": 2.484, "its_metals": "In at 1.80 Å (4 O), In at 2.12 Å (5 O)", "Bader_charge_e": -0.41}]}, "search": "66 relaxations at neighbouring places, 16 NEBs and 19 saddles", "ionising": "It can give electrons to the conduction band, as it becomes a hydroxyl. In r²SCAN the lowest such way found has its top 0.95 eV over the start. That is only an upper bound, and has no rate, since the band lies well over its true edge at this k-point.", "hops": "None with a converged saddle and its electrons trapped all the way was found within about 3 eV, which doesn't show that there is none."}], "note_on_the_runs": "A run of rough relaxations has up to four, with the time of all and the steps of the longest.", "run_times": ["rough r²SCAN relaxations of a search, in our DFT code, 9 runs (168 atoms): 462 to 802 s each on 4 vCPUs (AMD EPYC).", "rough r²SCAN bands, with their saddles and descents, in our DFT code, 16 runs (168 atoms): 100 to 1,557 s each on 8 vCPUs (AMD EPYC, Intel Xeon).", "rough r²SCAN relaxations of a search, in our DFT code, 15 runs (168 atoms): 260 to 469 s each on 8 vCPUs (AMD EPYC).", "r²SCAN saddle search and single point, in our DFT code (168 atoms): 190 s on 8 vCPUs (AMD EPYC)."]}